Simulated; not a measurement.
{"formula": "Ag3In2GaSe6", "space_group": "C2", "property": "orbital make-up of the electronic states", "method": {"name": "r²SCAN+rVV10, with Löwdin's projections of the states", "program": "our DFT code", "known_error": "In our tests on 61 crystals, our DFT code and VASP agreed within 0.05 eV on a centre and 1 point on a share nine times in ten, but another choice of orbitals often changes a share by 10 to 60% of itself, and typically moves a centre by 0.1 eV, or by 0.3 for an early metal's d and 0.7 for a metal's p."}, "notes": ["Our DFT code projects the states on free atoms' orbitals, made orthogonal by Löwdin's method, and our own script averages over energy, so counts and shares are approximate.", "A shell's centre is the mean energy of the middle 80% of its filled states, over all its element's atoms, and its marks are the means around their 10% and 90% points. Its count includes its share of the bonds, so a formally empty shell has one too.", "Energies are from the valence-band top, and states are counted down to −12 eV, or −17 for In 5s, In 5p, Ga 4s, Ga 4p and Se 4p. A shell may have gaps between its marks, so its centre is a mean and needn't be a level. Weight in a distant band can pull a mark far out, and the centre too.", "The shares of the highest filled and the lowest empty state are means over any states that are degenerate with them. Those within 0.3 eV can differ, since a flatter band nearby can outweigh that state.", "These states are calculated without spin–orbit coupling, which would split In 5p and Se 4p.", "The remaining notes are on the crystal's structure and ground state.", "r²SCAN+rVV10 puts Cu's and Ag's filled d levels too high, so such a compound's gap is typically 0.6 to 1.1 eV too narrow, and can close."], "caution": "Some of these results are doubtful; see the notes after them.", "structure": {"cell": {"a": 8.586, "b": 11.496, "c": 13.589, "beta": 108.41}, "sites": [["Ag", "2a", 0, 0, 0], ["Ag", "2b", 0, 0.2489, 0.5], ["Ag", "4c", 0.1601, 0.4937, 0.3293], ["Ag", "4c", 0.1684, 0.7439, 0.8438], ["In", "2a", 0, 0.4964, 0], ["In", "2b", 0, 0.7429, 0.5], ["In", "4c", 0.1592, 0.9952, 0.3285], ["Ga", "4c", 0.1662, 0.2471, 0.8321], ["Se", "4c", 0.0678, 0.1306, 0.1672], ["Se", "4c", 0.0849, 0.8653, 0.6687], ["Se", "4c", 0.0949, 0.3652, 0.677], ["Se", "4c", 0.1, 0.6273, 0.1642], ["Se", "4c", 0.2417, 0.3685, 0.9851], ["Se", "4c", 0.2496, 0.6159, 0.5017]], "relaxed_in": "r²SCAN+rVV10", "starting_structure": "a guess, made by putting other elements into another crystal's structure, and relaxing or resizing it with learned potentials"}, "values": {"filled_shells": {"Ag 4d": {"electrons_per_atom": 9.8, "centre_eV": -3.26, "lower_mark_eV": -4.3, "upper_mark_eV": -1.4}, "In 5s": {"electrons_per_atom": 1.0, "centre_eV": -6.36, "lower_mark_eV": -12.7, "upper_mark_eV": -3.4}, "In 5p": {"electrons_per_atom": 1.6, "centre_eV": null, "lower_mark_eV": null, "upper_mark_eV": -1.6}, "Ga 4s": {"electrons_per_atom": 1.0, "centre_eV": -7.62, "lower_mark_eV": -13.7, "upper_mark_eV": -4.3}, "Ga 4p": {"electrons_per_atom": 1.7, "centre_eV": null, "lower_mark_eV": null, "upper_mark_eV": -1.9}, "Se 4p": {"electrons_per_atom": 4.6, "centre_eV": -2.89, "lower_mark_eV": -5.4, "upper_mark_eV": -0.7}}, "shares_within_0.3_eV_of_the_valence_band_top_percent": {"Se 4p": 71, "Ag 4d": 24, "In 5p": 1, "the rest": 3}, "shares_within_0.3_eV_of_the_conduction_band_bottom_percent": {"Se 4p": 20, "In 5s": 20, "Ga 4s": 7, "Ag 4d": 2, "the rest": 51}, "shares_of_the_highest_filled_state_percent": {"Se 4p": 74, "Ag 4d": 23, "the rest": 2}, "shares_of_the_lowest_empty_state_percent": {"In 5s": 22, "Se 4p": 10, "Ga 4s": 8, "the rest": 60}}, "ground_state": {"method": "r²SCAN+rVV10", "program": "our DFT code", "energy_above_hull_meV_per_atom": 2, "magnetic_order": "none"}, "notes_on_the_results": {"notes": ["Part of In 5p lies far down, among the s bands, which pull its lower mark down to −13.1 eV, and can pull its centre too, which comes out at −5.45 eV, so neither is given as a value.", "Part of Ga 4p lies far down, among the s bands, which pull its lower mark down to −13.1 eV, and can pull its centre too, which comes out at −5.97 eV, so neither is given as a value.", "At the conduction-band bottom the band is so light that few k-points lie near it, so the shares within 0.3 eV of it may be off by 10 points.", "The rest of the states lies in shells that aren't named, such as most elements' outer s, or in no orbital, as between the atoms. At the conduction-band bottom it is so large that the named shells are a poor description. Most metals' empty p shells aren't projected on, so their neighbours' counts and shares take in part of that weight."]}, "run_times": {"this_property": ["Our DFT code, r²SCAN+rVV10 single point with density of states (24 atoms, 75 k-points, 405-point k-mesh for the density of states): 4.3 min on 16 vCPUs (AMD EPYC)."]}}